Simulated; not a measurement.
{"formula": "Ra3PbO4", "space_group": "C2/m", "property": "orbital make-up of the electronic states", "method": {"name": "r²SCAN, with Löwdin's projections of the states", "program": "our DFT code", "known_error": "In our tests on 61 crystals, our DFT code and VASP agreed within 0.05 eV on a centre and 1 point on a share nine times in ten, but another choice of orbitals often changes a share by 10 to 60% of itself, and typically moves a centre by 0.1 eV, or by 0.3 for an early metal's d and 0.7 for a metal's p."}, "notes": ["Our DFT code projects the states on free atoms' orbitals, made orthogonal by Löwdin's method, and our own script averages over energy, so counts and shares are approximate.", "A shell's centre is the mean energy of the middle 80% of its filled states, over all its element's atoms, and its marks are the means around their 10% and 90% points. Its count includes its share of the bonds, so a formally empty shell has one too.", "What a shell has below the lowest energy that is counted, as in the 2s bands of N, O and F, is left out, so its count can be short.", "Energies are from the valence-band top, and states are counted down to −12 eV, or −17 for Pb 6s. A shell may have gaps between its marks, so its centre is a mean and needn't be a level. Weight in a distant band can pull a mark far out, and the centre too.", "The shares of the highest filled and the lowest empty state are means over any states that are degenerate with them. Those within 0.3 eV can differ, since a flatter band nearby can outweigh that state.", "The rest of the states lies in shells that aren't named, such as most elements' outer s, or in no orbital, as between the atoms. Most metals' empty p shells aren't projected on, so their neighbours' counts and shares take in part of that weight.", "The empty d shell of Ra is projected on for the shares, and not for the counts.", "The d shell of Ra is wide enough to take in part of the neighbours' states, so its weight in the filled states can be too high.", "These states are calculated without spin–orbit coupling, which would split Pb 6p.", "The remaining notes are on the crystal's structure and ground state.", "Nearly all the compounds of Ra from which the hull is built are copies of like elements' compounds, so a missing competing phase is likelier than usual.", "The gap in r²SCAN is typically 20 to 30% too narrow, by our tests."], "values": {"filled_shells": {"Pb 6s": {"electrons_per_atom": 1.7, "centre_eV": -6.46, "lower_mark_eV": -7.3, "upper_mark_eV": -0.9}, "Pb 6p": {"electrons_per_atom": 1.4, "centre_eV": -2.4, "lower_mark_eV": -4.4, "upper_mark_eV": -0.7}, "O 2p": {"electrons_per_atom": 5.3, "centre_eV": -1.67, "lower_mark_eV": -3.5, "upper_mark_eV": -0.7}}, "shares_within_0.3_eV_of_the_valence_band_top_percent": {"O 2p": 66, "Pb 6s": 14, "Pb 6p": 13, "Ra 6d": 3, "the rest": 4}, "shares_within_0.3_eV_of_the_conduction_band_bottom_percent": {"Ra 6d": 90, "O 2p": 5, "Pb 6p": 2, "the rest": 4}, "shares_of_the_highest_filled_state_percent": {"O 2p": 65, "Pb 6p": 15, "Pb 6s": 15, "Ra 6d": 2, "the rest": 4}, "shares_of_the_lowest_empty_state_percent": {"Ra 6d": 95, "O 2p": 3, "the rest": 1}}, "structure": {"cell": {"a": 7.943, "b": 8.063, "c": 11.336, "beta": 89.97}, "sites": [["Ra", "4g", 0, 0.2477, 0], ["Ra", "4h", 0, 0.25, 0.5], ["Ra", "4i", 0.2492, 0, 0.2541], ["Pb", "4i", 0.2363, 0, 0.7334], ["O", "4i", 0.2442, 0, 0.0303], ["O", "4i", 0.244, 0, 0.5223], ["O", "8j", 0.0482, 0.1997, 0.7412]], "relaxed_in": "r²SCAN", "starting_structure": "a guess, made by putting other elements into another crystal's structure, with its cell estimated from like compounds, by learned potentials and a fit to DFT's volumes"}, "ground_state": {"method": "r²SCAN", "program": "our DFT code", "energy_above_hull_meV_per_atom": 0, "magnetic_order": "none"}, "run_times": {"this_property": ["Our DFT code, r²SCAN single point with density of states, 2 runs (16 atoms, 75 k-points, 500-point k-mesh for the density of states): 89 to 90 s each on 16 vCPUs (Intel Xeon).", "Of these, the runs added for the analysis of the shells (methods run: r²SCAN) used 24 vCPU-minutes.", "Of these, the runs added for the analysis of the band edges (methods run: r²SCAN) used 24 vCPU-minutes.", "A calculation may also rest on runs that weren't added for it."]}}